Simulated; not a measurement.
{"property": "local vibrational modes of a defect", "host": "bixbyite In₂O₃", "formula": "In2O3", "defect": "Al on a site of In paired with C on a site of O", "symbol": "Al_In–C_O", "charge": "+4", "space_group_of_the_host": "Ia-3", "series": ["Local modes of C on a site of O paired with another defect, in bixbyite In₂O₃", "Local modes of Al_In–C_O in bixbyite In₂O₃, by charge", "Local modes of Al_In–C_O(+4) across hosts"], "method": "Every value is calculated by DFT, and not measured, in the plane-wave PAW program VASP 6.6.1, and is in the meta-GGA r²SCAN unless it's under another method's name. The cell has 80 sites, on the lattice of r²SCAN in our DFT code, with one mean-value k-point, a cutoff of 500 eV and the PAW files Al, C_GW_new, In_d and O_GW_new. Its charge has a uniform background, and its forces no correction for that. Each run began with a rough one in PBEsol, from neutral atoms, whose mismatch in charge can set off a BRMIX warning there. The form and spin that it starts from were the lowest at this charge in HSE06, in a search of many sites, shapes and spins in our DFT code, on an earlier build, in which this charge is stable for some Fermi levels. That leaves out states whose carrier spreads into the host's bands. Such a search misses a lower form in about 4% of cases. r²SCAN relaxed that start, and moved each light atom (C#2 and Al#1) by ±0.02 Å along three axes. The other force constants began as the perfect supercell's in r²SCAN, with guessed springs for new bonds. Those that a local mode needs were then calculated, by further moves along it, until at least 95% of it lay along calculated moves. That analysis is by our own code. To compare methods, the screened hybrid HSE06 and the GGAs PBEsol and RPBE were each set to relax the defect in that cell, and to move it there along the highest of those modes, up to three (only the highest of a degenerate set), allowing for a small change in their shape. All keep that one lattice. Each method's own would change its values. There is no dispersion term, spin–orbit coupling, temperature or zero-point expansion of the lattice.", "lab_check": "For modes of heavier atoms, r²SCAN passed a check against 45 measured lines in semiconductors, with none in an oxide. It found no mode for one. Its harmonic values of the rest were 2.0% off on average and 9% at worst, and its changes between defects in one host were 8% off, with the right sign in 269 of the 270 that were over 3%. HSE06 was about 2% off, and PBEsol and RPBE 3 to 4% too low. Over both H and heavier atoms, 45 isotope shifts were 4.6% off. Most of the measured lines were read in abstracts, reviews and tables, and no mode in a gap of the host's bands was among them.", "known_error": "In 95 defects in oxides, nitrides and other crystals with wide gaps, a cell of about twice this size changed local modes by 0.5% on average and 2.6% at most, but for one that relaxed otherwise. A 2×2×2 k-mesh changed those of about 120 defects by 0.2% on average and 3% at most. Harder PAW files at 950 eV changed 115 defects' modes by 0.5% on average and 7% at most. Moving every atom changed three defects' by at most 0.2%. A mode near a band's edge can count as local in one cell and not in another, and one can be missed if it's weakly localised, above all in a gap, or if it lies mostly on a displaced neighbour. Under 1,000 cm⁻¹ HSE06's values, which come from its forces, are now and then rough. ", "definitions": "A local mode here lies outside the perfect crystal's phonon bands (over 1% above their top, or in a gap and 2.5% clear of them), and has at least 30% of its kinetic energy on the light atoms and their neighbours. The defect's other atoms may have modes of their own, which are given apart, and only where they were calculated and lie over 2% above the bands. The point group is that of the atoms within about 3 Å of the defect, to 0.05 Å. Modes that it makes degenerate are given as one, at their mean, since the cell's shape and its k-points can split them, and can lower the point group too. Wavenumbers are harmonic unless they're called anharmonic, and are for each element's commonest isotope. Whether a mode shows in infrared absorption or Raman scattering isn't calculated. A light atom's force constants and own wavenumbers are with every other atom held, along its three principal axes, and aren't lines of a spectrum. Its quartiles are those of the wavenumbers among which its kinetic energy along that axis is shared once all atoms move. Inside the host's bands these are rough, since they rest mostly on the perfect crystal's force constants, and are no sharp lines. A small v is a vacancy.", "notes": ["The perfect host's force constants were calculated with the PAW file In_d_GW in place of In_d.", "The partly guessed force constants suggest a further mode above the host's bands, on the defect's other atoms. It wasn't calculated, and may be false.", "It may have further local modes, whose calculation didn't settle."], "structure_in_r²SCAN": {"shape": "One Al lies 0.81 Å from a 6-fold site of In, with 3 O at 1.75 to 1.77 Å, 1 C at 1.92 Å and 2 In at 2.84 to 2.85 Å. One C lies between the sites, with 2 O at 1.28 Å and 1 Al at 1.92 Å. A 4-fold site of O is empty, 2.46 Å from the Al and 2.80 Å from the C. Those two atoms are 1.92 Å apart.", "point_group": "C1", "atoms_Å": {"Al#1": "0.000 0.000 0.000", "C#2": "1.870 -0.271 -0.349", "O#3": "2.512 -1.063 0.421", "O#4": "2.443 0.400 -1.279", "O#5": "-0.179 1.131 1.327", "O#6": "-0.506 0.949 -1.411", "O#7": "-0.473 -1.542 0.739", "In#8": "-1.558 2.378 0.080", "In#9": "-1.585 -0.225 2.355", "O#10": "-2.456 -3.917 0.972"}, "largest_force_left_eV/Å": 0.008}, "electrons_in_r²SCAN": {"net_spin_μB": 0, "least_gap_within_one_spin_at_the_k_point_eV": 2.28, "energies_of_other_net_spins_above_it_unrelaxed_eV": {"2 μB": 2.33}}, "top_of_the_host's_phonon_bands_in_r²SCAN": "628 cm⁻¹, from the force constants of a perfect cell of 160 sites. Those lack the long-range field of the longest longitudinal optical waves, which may lie higher, or in a gap. Without that field a gap among the optical bands can also close, and a mode in it then isn't listed.", "local_modes": [{"r²SCAN_wavenumber_cm⁻¹": 1403, "degeneracy": 1, "lies": "123% above the host's phonon bands", "motion": "It mainly stretches O#3–C#2.", "shares_of_its_kinetic_energy": {"C#2": 0.62, "O#3": 0.34, "O#4": 0.03}, "moves_for_a_longest_of_1": {"Al#1": "0.08 -0.01 -0.03", "C#2": "-0.84 0.45 -0.29", "O#3": "0.39 -0.39 0.34", "O#4": "0.14 0.06 -0.12"}, "changes_of_bonds_with_those_moves": {"C#2–O#3": 1.52, "C#2–O#4": 0.11, "Al#1–C#2": -0.91}, "direction_of_C#2's_move": "23° from a ⟨111⟩ direction", "isotopes_in_r²SCAN": [{"change": "¹³C in place of ¹²C at C#2", "wavenumber_cm⁻¹": 1370, "shift_cm⁻¹": -33.3}, {"change": "¹⁸O in place of ¹⁶O at O#3", "wavenumber_cm⁻¹": 1374, "shift_cm⁻¹": -29.3}], "by_method_cm⁻¹": {"r²SCAN": 1403, "HSE06": 1458, "PBEsol": 1351, "RPBE": 1379, "r²SCAN on a shifted 2×2×2 k-mesh": 1408}, "methods'_range_as_%_of_their_mean": 7.7}, {"r²SCAN_wavenumber_cm⁻¹": 1384, "degeneracy": 1, "lies": "120% above the host's phonon bands", "motion": "It mainly stretches O#4–C#2.", "shares_of_its_kinetic_energy": {"C#2": 0.66, "O#4": 0.32}, "moves_for_a_longest_of_1": {"Al#1": "0.05 -0.02 0.00", "C#2": "-0.46 -0.51 0.73", "O#3": "-0.04 0.09 -0.09", "O#4": "0.32 0.28 -0.43"}, "changes_of_bonds_with_those_moves": {"C#2–O#3": -0.65, "C#2–O#4": 1.6, "Al#1–C#2": -0.56}, "direction_of_C#2's_move": "12° from a ⟨111⟩ direction", "isotopes_in_r²SCAN": [{"change": "¹³C in place of ¹²C at C#2", "wavenumber_cm⁻¹": 1348, "shift_cm⁻¹": -35.7}, {"change": "¹⁸O in place of ¹⁶O at O#4", "wavenumber_cm⁻¹": 1358, "shift_cm⁻¹": -25.6}], "by_method_cm⁻¹": {"r²SCAN": 1384, "HSE06": 1440, "PBEsol": 1397, "RPBE": 1358, "r²SCAN on a shifted 2×2×2 k-mesh": 1387}, "methods'_range_as_%_of_their_mean": 5.9}, {"r²SCAN_wavenumber_cm⁻¹": 817, "degeneracy": 1, "lies": "30% above the host's phonon bands", "shares_of_its_kinetic_energy": {"O#4": 0.31, "O#3": 0.29, "C#2": 0.2, "Al#1": 0.14, "O#5": 0.05}, "moves_for_a_longest_of_1": {"Al#1": "-0.42 0.19 0.24", "C#2": "0.89 -0.19 -0.19", "O#3": "0.08 -0.62 0.76", "O#4": "0.01 0.66 -0.76", "O#5": "0.00 -0.28 -0.30", "O#7": "0.04 0.05 -0.03"}, "changes_of_bonds_with_those_moves": {"C#2–O#3": 0.43, "C#2–O#4": 0.46, "Al#1–C#2": 1.41, "Al#1–O#5": -0.76, "Al#1–O#7": -0.12, "Al#1–In#8": -0.4, "Al#1–In#9": -0.43}, "isotopes_in_r²SCAN": [{"change": "¹³C in place of ¹²C at C#2", "wavenumber_cm⁻¹": 811, "shift_cm⁻¹": -6.6}], "by_method_cm⁻¹": {"r²SCAN": 817, "HSE06": 828, "PBEsol": 792, "RPBE": 800, "r²SCAN on a shifted 2×2×2 k-mesh": 817}, "methods'_range_as_%_of_their_mean": 4.4}, {"r²SCAN_wavenumber_cm⁻¹": 768, "degeneracy": 1, "lies": "22% above the host's phonon bands", "shares_of_its_kinetic_energy": {"Al#1": 0.4, "O#6": 0.26, "O#7": 0.23, "O#5": 0.06}, "moves_for_a_longest_of_1": {"Al#1": "0.03 -0.56 0.79", "C#2": "-0.14 0.04 -0.02", "O#3": "0.02 0.07 -0.09", "O#4": "0.00 -0.10 0.11", "O#5": "-0.04 -0.34 -0.33", "O#6": "-0.30 0.41 -0.86", "O#7": "0.29 0.86 -0.28", "O#10": "-0.08 -0.09 0.06"}, "changes_of_bonds_with_those_moves": {"C#2–O#4": -0.11, "Al#1–C#2": -0.1, "Al#1–O#5": -0.69, "Al#1–O#6": 1.92, "Al#1–O#7": -1.76, "Al#1–In#8": 0.48, "Al#1–In#9": -0.7}, "direction_of_Al#1's_move": "10° from a ⟨110⟩ direction"}, {"r²SCAN_wavenumber_cm⁻¹": 767, "degeneracy": 1, "lies": "22% above the host's phonon bands", "motion": "It mainly stretches O#5–Al#1.", "shares_of_its_kinetic_energy": {"O#5": 0.57, "Al#1": 0.25, "O#3": 0.03, "O#4": 0.03, "C#2": 0.03, "O#6": 0.03, "O#7": 0.02}, "moves_for_a_longest_of_1": {"Al#1": "-0.02 -0.46 -0.21", "C#2": "0.27 0.00 -0.02", "O#3": "-0.01 -0.16 0.18", "O#4": "-0.04 0.14 -0.18", "O#5": "0.09 0.70 0.71", "O#6": "-0.06 0.10 -0.20", "O#7": "0.07 0.16 -0.06", "O#10": "-0.03 -0.06 0.05"}, "changes_of_bonds_with_those_moves": {"Al#1–C#2": 0.18, "Al#1–O#5": 1.43, "Al#1–O#6": 0.3, "Al#1–O#7": -0.49, "Al#1–In#8": 0.38, "Al#1–In#9": 0.13}, "direction_of_Al#1's_move": "20° from a ⟨110⟩ direction", "isotopes_in_r²SCAN": [{"change": "¹³C in place of ¹²C at C#2", "wavenumber_cm⁻¹": 766, "shift_cm⁻¹": -1.2}, {"change": "¹⁸O in place of ¹⁶O at O#5", "wavenumber_cm⁻¹": 739, "shift_cm⁻¹": -27.7}]}, {"r²SCAN_wavenumber_cm⁻¹": 684, "degeneracy": 1, "lies": "9% above the host's phonon bands", "motion": "It's mostly a motion of other atoms, with under a tenth of its kinetic energy on C#2 and Al#1.", "shares_of_its_kinetic_energy": {"O#7": 0.35, "O#6": 0.34, "O#10": 0.1, "Al#1": 0.09}, "moves_for_a_longest_of_1": {"Al#1": "0.27 0.18 0.19", "C#2": "0.10 -0.07 -0.07", "O#3": "-0.02 -0.03 0.07", "O#4": "-0.04 0.07 -0.03", "O#5": "0.03 0.14 0.14", "O#6": "-0.33 0.25 -0.89", "O#7": "-0.38 -0.92 0.09", "O#10": "0.21 0.28 -0.39"}, "changes_of_bonds_with_those_moves": {"Al#1–O#6": 1.07, "Al#1–O#7": 1.09}}, {"r²SCAN_wavenumber_cm⁻¹": 281, "degeneracy": 1, "lies": "in the gap between the host's phonon bands, from 259 to 290 cm⁻¹", "motion": "It's mostly a motion of other atoms, with under a tenth of its kinetic energy on C#2 and Al#1.", "shares_of_its_kinetic_energy": {"O#6": 0.13, "In#9": 0.1, "Al#1": 0.07, "O#5": 0.07, "O#7": 0.02}, "moves_for_a_longest_of_1": {"Al#1": "0.02 0.04 -0.59", "C#2": "0.09 -0.23 -0.23", "O#3": "0.18 0.06 -0.02", "O#4": "0.13 -0.21 -0.20", "O#5": "0.05 0.21 -0.69", "O#6": "0.63 0.17 -0.76", "O#7": "-0.02 0.16 -0.41", "In#8": "-0.05 0.02 -0.04", "In#9": "-0.16 -0.11 0.27", "O#10": "0.05 0.17 0.15"}, "changes_of_bonds_with_those_moves": {"Al#1–In#9": 0.82}}], "light_atoms_in_r²SCAN": [{"atom": "C#2", "neighbours_Å": {"O#3": 1.278, "O#4": 1.282, "Al#1": 1.921}, "principal_axes": [{"axis": "0.55 -0.62 0.56", "force_constant_eV/Å²": 59.5, "own_wavenumber_cm⁻¹": 1162, "quartiles_cm⁻¹": [440, 1400, 1400]}, {"axis": "0.81 0.25 -0.53", "force_constant_eV/Å²": 58.5, "own_wavenumber_cm⁻¹": 1151, "quartiles_cm⁻¹": [820, 1380, 1380]}, {"axis": "0.19 0.75 0.64", "force_constant_eV/Å²": 8.1, "own_wavenumber_cm⁻¹": 428, "quartiles_cm⁻¹": [280, 490, 510]}]}, {"atom": "Al#1", "neighbours_Å": {"O#5": 1.753, "O#6": 1.774, "O#7": 1.774, "C#2": 1.921, "In#8": 2.844, "In#9": 2.848}, "principal_axes": [{"axis": "-0.07 -0.69 0.72", "force_constant_eV/Å²": 31.9, "own_wavenumber_cm⁻¹": 567, "quartiles_cm⁻¹": [280, 500, 770]}, {"axis": "-0.65 0.58 0.49", "force_constant_eV/Å²": 30.3, "own_wavenumber_cm⁻¹": 553, "quartiles_cm⁻¹": [280, 510, 770]}, {"axis": "0.76 0.44 0.49", "force_constant_eV/Å²": 20.6, "own_wavenumber_cm⁻¹": 455, "quartiles_cm⁻¹": [200, 330, 540]}]}], "bonds_by_method_Å": {"mean from C#2 to O#3 and O#4": {"r²SCAN": 1.28, "HSE06": 1.273, "PBEsol": 1.283, "RPBE": 1.287, "r²SCAN on a shifted 2×2×2 k-mesh": 1.28}, "mean from Al#1 to O#5, O#6 and O#7": {"r²SCAN": 1.767, "HSE06": 1.768, "PBEsol": 1.779, "RPBE": 1.776, "r²SCAN on a shifted 2×2×2 k-mesh": 1.767}}, "host_crystal": {"primitive_cell_Å": ["5.0785 5.0785 5.0785", "5.0785 -5.0785 -5.0785", "-5.0785 5.0785 -5.0785"], "supercell_matrices": {"80 sites": [[1, 0, 1], [0, 1, 1], [-1, -1, 0]]}}, "run_times": ["r²SCAN relaxation, force constants and local modes, in VASP, in the small cell (80 atoms): 7,715 s on 16 vCPUs (Intel Xeon).", "HSE06 relaxation and displacements, in VASP, in the small cell (80 atoms): 4,054 s on 32 vCPUs (AMD EPYC).", "PBEsol relaxation and displacements, in VASP, in the small cell (80 atoms): 689 s on 16 vCPUs (AMD EPYC).", "RPBE relaxation and displacements, in VASP, in the small cell (80 atoms): 507 s on 16 vCPUs (AMD EPYC).", "r²SCAN relaxation and displacements, in VASP, in the small cell, on a 2×2×2 k-mesh (80 atoms): 1,531 s on 32 vCPUs (AMD EPYC).", "r²SCAN single point at another spin, in VASP, in the small cell (80 atoms): 946 s on 16 vCPUs (AMD EPYC)."]}